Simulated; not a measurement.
{"reaction": "SiH2Cl2 + HI → SiH2ClI + HCl", "what": "Protolysis in the gas: the I of HI takes the place of Cl on Si, and that leaves with its H.", "about": "One reaction of two uncharged molecules in the gas. The first is a precursor for atomic layer or chemical vapour deposition, a fragment of one or the product of its earlier exchanges, and the other a co-reactant, etchant, by-product or radical that it may meet. Such reactions run where doses overlap, and are only analogues of those on a surface. The reaction was listed by rule, so the same pair may react faster in another way, and its molecules may never have been made. Each is taken as a monomer, though some, such as BH3 and many of Al's, dimerise. Formulas show which atoms are joined, and no multiple bonds.", "method": {"program": "PySCF 2.15.1, in Gaussian basis sets with density fitting. Elements beyond Kr have scalar-relativistic core potentials, and lighter ones no relativity.", "search": "The learned potential OrbMol-v2 searched each molecule's shapes, conformers and spins. It sought the path from random guesses with the bonds half made, and by drawing the free molecules together, and followed each saddle down on both sides. Isomers of one complex are taken to interconvert freely.", "structures": "The lowest few forms of each molecule and the lowest path's saddles were relaxed in ωB97X-D3(BJ), in def2-TZVP with def2-SVP on C and H. So were that path's intermediates, and the reactants' complex and the deepest one where the potential binds them by over 34 kJ/mol, in one whole spin. That functional also gave the harmonic vibrations (by finite differences), the dipoles, the Mayer bond orders and the Hirshfeld charges, whose free atoms are spherical, spin-restricted Hartree–Fock ones.", "energies": "Single points on those structures in def2-TZVPD, with no counterpoise correction. ωB97M-V is the main method, and each molecule has the spin that is lowest in it. Open shells are unrestricted, and so is a singlet saddle, pair's complex or molecule with a partly filled d shell, where ωB97X-D3(BJ) finds that lower. Those states were tested for stability only in that functional, from which the others start. The d⁰ molecules of Cr, Ru and Os were tested too, unless a doubt says otherwise, but are taken as open shells only where all four functionals prefer that by 8 kJ/mol or more, since exact exchange favours it. Other singlet molecules are restricted and untested. r²SCAN has no exact exchange, and usually puts barriers too low. Spin–orbit coupling is left out, but for the levels of free O, OH and halogen atoms, which are from separate first-order PBE0 runs in our DFT code.", "CCSD(T)": "On restricted Hartree–Fock orbitals with a frozen core, in def2-TZVPP, plus MP2's change on going to def2-QZVPP. It isn't extrapolated to a complete basis. Transition metals' outer s and p shells, and the d shells of Ga to Br and In to I, are correlated in these valence bases with no counterpoise correction, which overbinds their saddles and complexes (by up to 26 kJ/mol, or 39%, in a few tests in MP2).", "thermal_terms": "Ideal gases at 1 bar, of rigid rotors with unscaled harmonic vibrations, each in one conformer. The entropy of modes under about 100 cm⁻¹ is damped by Grimme's formula. All the methods share these terms.", "rates": "Transition-state theory from the free reactants over each saddle, with Eckart's tunnelling. That is in series with their meeting, as hard spheres 5 Å across, and with the products' parting, by detailed balance with such a meeting (or for a single product, with its falling apart at kT/h). They're forward rates, in the limit of high pressure, with any complex in a steady state. An error of 10 kJ/mol changes one eightfold at 300 °C. The shared entropies' error can be tenfold too, and isn't in the spread."}, "known_errors": ["Against measurements on small molecules, ωB97M-V missed three of our five marks. Its reaction enthalpies are off by 7 kJ/mol on average (8%) in 27 cases with no transition metal, which passed, and by 20 (24%) in 14 with one, which missed. Its 16 rates of abstraction are off threefold on average, which passed. Its 12 other rates are off twentyfold, and their changes between like cases by 106%, which missed. The worst are its only two of transition metals: Ti(NMe2)4 with NH3 is ten million times too slow, for no known reason, and Fe(CO)4 with H2, which changes spin, 20,000 times too fast. Its 20 activation energies are off by 7 kJ/mol (42%), which missed. In that order CCSD(T), which lacks that Ti case, is off by 6%, 16%, elevenfold, eightfold and 21%. Four more cases have no calculated rate. Nearly all the rates are of silanes and germanes, and none is of Mo, W, Ru, Rh or Ir, nor of an exchange between centres, a silylation, an addition to an oxo or a transfer of O.", "In 47 random cases with a rate, most of them small, a separate search from other random starts gave one over ten times higher in 1 (2%), by 300,000 times, and over ten times lower in 2.", "DFT refines only the potential's lowest saddle for a stage, unless that fails. "], "molecules": {"SiH2Cl2": {"spin": "singlet", "reacting_bonds": ["Si–Cl 2.04 Å, order 1.18"], "charges_e": ["Si +0.35"], "dipole_D": 1.23, "symmetry_number": 2}, "HI": {"spin": "singlet", "reacting_bonds": ["H–I 1.61 Å, order 0.99"], "dipole_D": 0.51, "symmetry_number": 1}, "SiH2ClI": {"spin": "singlet", "reacting_bonds": ["Si–I 2.41 Å, order 1.18"], "charges_e": ["Si +0.30"], "dipole_D": 1.06, "symmetry_number": 1}, "HCl": {"spin": "singlet", "reacting_bonds": ["H–Cl 1.28 Å, order 0.99"], "dipole_D": 1.26, "symmetry_number": 1}}, "reaction_enthalpy_at_298_K_kJ_mol": {"ωB97M-V": 18.9, "PW6B95-D3(BJ)": 15.8, "PBE0-D3(BJ)": 12.7, "r²SCAN-D4": 17.4, "CCSD(T)": 15.7, "range": "6.2 kJ/mol, 39% of their mean size", "signs": "agree"}, "of_which_zero_point_kJ_mol": 1.5, "reaction_entropy_at_298_K_J_mol_K": 5.8, "ωB97M-V_reaction_free_energy_at_1_bar_kJ_mol": {"100 °C": 16.7, "200 °C": 16.2, "300 °C": 15.6, "400 °C": 15.0}, "paths": [{"whole_spin": "singlet", "tries": 192, "path": "The lowest found. A lower one may exist.", "stages": [{"saddle_between": "the reactants' complex and the products' complex, by descents in DFT", "imaginary_mode_cm-1": "238i", "enthalpy_over_the_free_reactants_at_298_K_kJ_mol": {"ωB97M-V": 152.9, "PW6B95-D3(BJ)": 143.9, "PBE0-D3(BJ)": 132.8, "r²SCAN-D4": 137.3, "CCSD(T)": 157.5, "range": "24.7 kJ/mol, 17% of their mean size", "signs": "agree"}, "of_which_zero_point_kJ_mol": 2.7, "entropy_at_298_K_J_mol_K": -135.4, "parting": ["Si–Cl 2.37 Å, order 0.61", "H–I 2.23 Å, order 0.21"], "forming": ["Si–I 2.72 Å, order 0.74", "H–Cl 1.35 Å, order 0.77"], "charge_on_the_first_reactants_atoms_e": 0.1, "structure_Å": "Cl 0.00 0.00 0.00; Si -1.13 -0.32 1.75; H -2.20 -1.14 1.17; H -1.24 1.07 2.20; Cl 0.77 -1.51 2.52; I -1.99 -1.09 4.21; H 0.07 -1.73 3.65"}]}], "rates": {"°C": [100, 200, 300, 400], "log10_rate_constant_cm3_per_molecule_and_s": {"ωB97M-V": [-34.9, -30.2, -27.1, -25.0], "PW6B95-D3(BJ)": [-33.6, -29.2, -26.3, -24.3], "PBE0-D3(BJ)": [-32.1, -28.0, -25.3, -23.4], "r²SCAN-D4": [-32.7, -28.5, -25.7, -23.7], "CCSD(T)": [-35.5, -30.7, -27.6, -25.3], "range": [3.4, 2.7, 2.3, 1.9]}, "ωB97M-V_log10_chance_per_collision": [-25.4, -20.7, -17.7, -15.6], "ωB97M-V_limited_at_300_°C_by": "a saddle", "ωB97M-V_tunnelling_factor_at_the_highest_saddle": [1.0, 1.0, 1.0, 1.0]}, "run_times": ["search over shapes, conformers and spins, with the learned potential OrbMol-v2, 4 runs (2 to 5 atoms): 7 to 13 s each on 4 vCPUs (AMD EPYC, Intel Xeon).", "ωB97X-D3(BJ) relaxations and vibrations, and single points in four functionals, in PySCF, 4 runs (2 to 5 atoms): 8 to 95 s each on 4 vCPUs (AMD EPYC).", "search for a reaction's path, with the learned potential OrbMol-v2, 2 runs (7 atoms): 147 to 176 s each on 16 vCPUs (AMD EPYC).", "ωB97X-D3(BJ) saddle search and vibrations, and single points in four functionals, in PySCF (7 atoms): 640 s on 8 vCPUs (Intel Xeon).", "CCSD(T) in a triple-zeta basis, and MP2 in that and a quadruple-zeta one, in PySCF (7 atoms): 318 s on 8 vCPUs (AMD EPYC).", "CCSD(T) in a triple-zeta basis, and MP2 in that and a quadruple-zeta one, in PySCF, 4 runs (2 to 5 atoms): 4 to 82 s each on 4 vCPUs (AMD EPYC)."]}